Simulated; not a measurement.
{"formula": "Y2Sc2Ge2O", "space_group": "I4/mmm", "property": "orbital make-up of the electronic states", "method": {"name": "r²SCAN, with Löwdin's projections of the states", "program": "our DFT code", "known_error": "In our tests on 61 crystals, our DFT code and VASP agreed within 0.05 eV on a centre and 1 point on a share nine times in ten, but another choice of orbitals often changes a share by 10 to 60% of itself, and typically moves a centre by 0.1 eV, or by 0.3 for an early metal's d and 0.7 for a metal's p."}, "notes": ["Our DFT code projects the states on free atoms' orbitals, made orthogonal by Löwdin's method, and our own script averages over energy, so counts and shares are approximate.", "A shell's centre is the mean energy of the middle 80% of its filled states, over all its element's atoms, and its marks are the means around their 10% and 90% points. Its count includes its share of the bonds, so a formally empty shell has one too.", "What a shell has below the lowest energy that is counted, as in the 2s bands of N, O and F, is left out, so its count can be short.", "Energies are from the Fermi level, and states are counted down to −12 eV, or −17 for Ge 4s. A shell may have gaps between its marks, so its centre is a mean and needn't be a level. Weight in a distant band can pull a mark far out, and the centre too.", "Densities of states are of both spins, and are converged to about 5%, except beside narrow peaks and in dips. Those at the Fermi level are averaged over about 0.1 eV, so beside a steep edge they take in its tail.", "The rest of the states lies in shells that aren't named, such as most elements' outer s, or in no orbital, as between the atoms. Most metals' empty p shells aren't projected on, so their neighbours' counts and shares take in part of that weight.", "The d shells of Y and Sc are wide enough to take in part of the neighbours' states, so their weight in the filled states and at the Fermi level can be too high.", "The remaining notes are on the crystal's structure and ground state.", "r²SCAN can give a metal moments that are too large, or that the real one lacks, and can choose the wrong order."], "structure": {"cell": {"a": 4.226, "c": 15.543}, "sites": [["Y", "4e", 0, 0, 0.1742], ["Sc", "4c", 0, 0.5, 0], ["Ge", "4e", 0, 0, 0.37], ["O", "2a", 0, 0, 0]], "relaxed_in": "r²SCAN", "starting_structure": "a guess, made by putting other elements into another crystal's structure, and relaxing or resizing it with learned potentials"}, "values": {"filled_shells": {"Y 4d": {"electrons_per_atom": 2.0, "centre_eV": -2.32, "lower_mark_eV": -7.2, "upper_mark_eV": -0.4}, "Sc 3d": {"electrons_per_atom": 1.7, "centre_eV": -3.02, "lower_mark_eV": -7.6, "upper_mark_eV": -0.3}, "Ge 4s": {"electrons_per_atom": 1.4, "centre_eV": -8.79, "lower_mark_eV": -9.3, "upper_mark_eV": -7.4}, "Ge 4p": {"electrons_per_atom": 3.4, "centre_eV": -2.49, "lower_mark_eV": -3.7, "upper_mark_eV": -1.5}, "O 2p": {"electrons_per_atom": 4.9, "centre_eV": -6.75, "lower_mark_eV": -7.5, "upper_mark_eV": -5.9}}, "states_at_the_fermi_level_per_eV_per_atom": 0.35, "mean_states_per_eV_per_atom_in_ranges_from_the_fermi_level": {"−1.5 to 0 eV": 0.28, "−0.3 to 0 eV": 0.31, "0 to 0.3 eV": 0.6, "0 to 1.5 eV": 0.7}, "shares_at_the_fermi_level_percent": {"Sc 3d": 46, "Y 4d": 36, "Ge 4p": 11, "O 2p": 1, "the rest": 5}, "states_at_the_fermi_level_per_eV_per_atom_of_its_element": {"Y 4d": 0.45, "Sc 3d": 0.57, "Ge 4s": 0.005, "Ge 4p": 0.14, "O 2p": 0.032}}, "ground_state": {"method": "r²SCAN", "program": "our DFT code", "energy_above_hull_meV_per_atom": 0, "magnetic_order": "ferromagnetic"}, "notes_on_the_results": {"notes": ["Within 1.5 eV of the Fermi level the density of states, per eV and atom and averaged over about 0.1 eV, is highest (0.98) at +0.35 eV. Within 1.5 eV of the Fermi level it is lowest (0.13) at −0.95 eV."]}, "run_times": {"this_property": ["Our DFT code, r²SCAN single point with density of states (7 atoms, 9×9×9 k-mesh, 16×16×16 k-mesh for the density of states, spin-polarised): 36 s on 16 vCPUs (AMD EPYC)."]}}